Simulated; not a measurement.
{"formula": "K3LaBi2O6", "space_group": "P-3m1", "property": "effective masses", "method": {"name": "r²SCAN without spin–orbit coupling or phonons, as the bare bands' conductivity masses, averaged over each edge's carriers at 300 K", "program": "The DFT code and BoltzTraP2 26.3.1", "known_error": "We have no test on bands as narrow as its holes', whose masses depend strongly on the functional, and whose real carriers often hop as small polarons, while in our tests the electrons' masses of 12 semiconductors were 8% off HSE06's."}, "notes": ["A carrier's mass is the harmonic mean over directions.", "The distance to the next band is the least at one k-point, among the states within 0.1 eV of the edge.", "Spin–orbit coupling on its heavy atoms can change the masses markedly.", "Coordinates of k are in the reciprocal axes of the conventional cell."], "caution": "Some of these results are doubtful; see the notes after them.", "structure": {"cell": {"a": 6.328, "c": 7.131}, "sites": [["K", "1a", 0, 0, 0], ["K", "2d", "1/3", "2/3", 0.3774], ["La", "1b", 0, 0, 0.5], ["Bi", "2d", "1/3", "2/3", 0.851], ["O", "6i", 0.1737, 0.8263, 0.703]], "relaxed_in": "r²SCAN", "starting_structure": "a guess, made by putting other elements into another crystal's structure, and relaxing or resizing it with learned potentials"}, "values": {"electron_mass_mₑ": 0.99, "electron_masses_by_direction_mₑ": {"in the ab plane": 0.83, "along c": 1.6}, "electron_density_of_states_mass_mₑ": 1.5, "effective_density_of_conduction_states_at_300_K_per_cm3": 4.6e+19, "conduction_bottom_at": "K", "distance_to_the_next_conduction_band_eV": 0.74, "hole_mass_mₑ": 3.6, "hole_masses_by_direction_mₑ": {"in the ab plane": 3.1, "along c": 5.2}, "hole_density_of_states_mass_mₑ": 10, "effective_density_of_valence_states_at_300_K_per_cm3": 8.1e+20, "valence_top_at": "near k = (0.44, 0.11, 0.5)", "distance_to_the_next_valence_band_eV": 0.02}, "ground_state": {"method": "r²SCAN", "program": "dft", "energy_above_hull_meV_per_atom": 0, "magnetic_order": "none"}, "notes_on_the_results": {"notes": ["HSE06 puts the valence top at L, so the holes' masses may differ from these.", "The remaining notes are on the crystal's structure and ground state.", "Without spin–orbit coupling, a wide gap in r²SCAN of an oxide of Bi is typically within about 10% of the measured edge of absorption."]}, "run_times": {"this_property": ["r²SCAN single point with band energies, 3 runs (12 atoms, 4×4×4 k-mesh): from 6 s (bands at 1 k-point) to 8 s (bands at 20 k-points) on 4 vCPUs (AMD EPYC), summing to 22 s.", "r²SCAN single point with band energies, 4 runs (12 atoms, 4×4×4 k-mesh): from 6 s (bands at 233 k-points) to 17 s (bands at 320 k-points) on 16 vCPUs, summing to 37 s.", "BoltzTraP2, band interpolation and Boltzmann transport (12 atoms, 9 bands, 514 irreducible k-points): 17 s on 4 vCPUs (AMD EPYC).", "Together these used 12 vCPU-minutes."]}}